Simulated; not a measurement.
{"series": "Ordered monolayers: R–NH₂ → RNH₂*; bare GaN(10-10); 3.04 molecules per nm²", "what_changes": "the tail", "about": "These values are gathered from the members' own records, and the series may have further members that aren't given here. A pair of members is compared in the methods that have both. The methods disagree on it if two put it in opposite orders, each by more than any stated margin, and it's otherwise too close to tell if one is within that margin. Signs are counted likewise. A percentage is null where the mean size is within the margin. Agreement between methods doesn't show that they're right.", "quantities": [{"quantity": "the energy of the equation, per molecule, in eV", "methods_and_checks": ["Plane-wave PAW DFT in VASP 6.6.1, at 0 K with no vibrations. rev-vdW-DF2 relaxed the structures, and r²SCAN+rVV10, optB88-vdW and BEEF-vdW are single points on those. These calculations missed our marks against measured monolayers, as their changes of work function are off by 69 to 87%, mostly too negative, and their energies are unchecked. A second, harder search of 55 random layers found a packing over 0.1 eV lower for 3 of them, by up to 0.3 eV (16%). It moved their changes of work function, which depend strongly on the packing, by about 0.14 eV (12%) on average, and by up to 1.6 eV."], "members": [{"member": "R = phenyl", "note": "Protons moved as it relaxed. In each cell the molecules have given 1 to the face, where by the equation they give none. The values are of the relaxed structure.", "rev-vdW-DF2": -2.63, "r²SCAN+rVV10": -2.92, "optB88-vdW": -2.82, "BEEF-vdW": -2.22}, {"member": "R = octyl", "note": "Protons moved as it relaxed. In each cell the molecules have given 1 to the face, where by the equation they give none. The values are of the relaxed structure.", "rev-vdW-DF2": -2.68, "r²SCAN+rVV10": -2.88, "optB88-vdW": -3.01, "BEEF-vdW": -2.31}, {"member": "R = 1H,1H,2H,2H-perfluorodecyl", "note": "Protons moved as it relaxed. In each cell the molecules have given 1 to the face, where by the equation they give none. The values are of the relaxed structure.", "rev-vdW-DF2": -2.75, "r²SCAN+rVV10": -3.08, "optB88-vdW": -3.28, "BEEF-vdW": -2.65}, {"member": "R = dodecyl", "note": "Protons moved as it relaxed. In each cell the molecules have given 1 to the face, where by the equation they give none. The values are of the relaxed structure.", "rev-vdW-DF2": -2.99, "r²SCAN+rVV10": -3.21, "optB88-vdW": -3.47, "BEEF-vdW": -2.54}, {"member": "R = octadecyl", "note": "Protons moved as it relaxed. In each cell the molecules have given 1 to the face, where by the equation they give none. The values are of the relaxed structure.", "rev-vdW-DF2": -3.44, "r²SCAN+rVV10": -3.62, "optB88-vdW": -4.12, "BEEF-vdW": -2.9}], "agreement": {"margin": 0.1, "all methods": {"on_each_member's_sign": {"agree": 5, "disagree": 0}, "on_each_pair's_order": {"agree": 7, "disagree": 1, "too_close_to_tell": 2}}, "r²SCAN+rVV10 against rev-vdW-DF2": {"on_each_member's_sign": {"agree": 5, "disagree": 0}, "on_each_pair's_order": {"agree": 8, "disagree": 0, "too_close_to_tell": 2}, "mean_difference": -0.244, "mean_absolute_difference_as_percent_of_the_mean_size": 8.4, "mean_absolute_difference_in_changes_between_members_as_percent_of_their_mean_size": 20.2}, "optB88-vdW against rev-vdW-DF2": {"on_each_member's_sign": {"agree": 5, "disagree": 0}, "on_each_pair's_order": {"agree": 8, "disagree": 0, "too_close_to_tell": 2}, "mean_difference": -0.442, "mean_absolute_difference_as_percent_of_the_mean_size": 15.3, "mean_absolute_difference_in_changes_between_members_as_percent_of_their_mean_size": 61.1}, "BEEF-vdW against rev-vdW-DF2": {"on_each_member's_sign": {"agree": 5, "disagree": 0}, "on_each_pair's_order": {"agree": 7, "disagree": 1, "too_close_to_tell": 2}, "mean_difference": 0.374, "mean_absolute_difference_as_percent_of_the_mean_size": 12.9, "mean_absolute_difference_in_changes_between_members_as_percent_of_their_mean_size": 49.7}}}, {"quantity": "the change of work function, in eV", "methods_and_checks": ["Plane-wave PAW DFT in VASP 6.6.1, at 0 K with no vibrations. rev-vdW-DF2 relaxed the structures, and r²SCAN+rVV10, optB88-vdW and BEEF-vdW are single points on those. These calculations missed our marks against measured monolayers, as their changes of work function are off by 69 to 87%, mostly too negative, and their energies are unchecked. A second, harder search of 55 random layers found a packing over 0.1 eV lower for 3 of them, by up to 0.3 eV (16%). It moved their changes of work function, which depend strongly on the packing, by about 0.14 eV (12%) on average, and by up to 1.6 eV."], "members": [{"member": "R = phenyl", "note": "Protons moved as it relaxed. In each cell the molecules have given 1 to the face, where by the equation they give none. The values are of the relaxed structure.", "rev-vdW-DF2": -1.1, "r²SCAN+rVV10": -1.07, "optB88-vdW": -1.1, "BEEF-vdW": -0.99}, {"member": "R = octyl", "note": "Protons moved as it relaxed. In each cell the molecules have given 1 to the face, where by the equation they give none. The values are of the relaxed structure.", "rev-vdW-DF2": -0.76, "r²SCAN+rVV10": -0.7, "optB88-vdW": -0.75, "BEEF-vdW": -0.65}, {"member": "R = 1H,1H,2H,2H-perfluorodecyl", "note": "Protons moved as it relaxed. In each cell the molecules have given 1 to the face, where by the equation they give none. The values are of the relaxed structure.", "rev-vdW-DF2": 0.13, "r²SCAN+rVV10": 0.19, "optB88-vdW": 0.14, "BEEF-vdW": 0.26}, {"member": "R = dodecyl", "note": "Protons moved as it relaxed. In each cell the molecules have given 1 to the face, where by the equation they give none. The values are of the relaxed structure.", "rev-vdW-DF2": -0.75, "r²SCAN+rVV10": -0.69, "optB88-vdW": -0.74, "BEEF-vdW": -0.64}, {"member": "R = octadecyl", "note": "Protons moved as it relaxed. In each cell the molecules have given 1 to the face, where by the equation they give none. The values are of the relaxed structure.", "rev-vdW-DF2": -0.79, "r²SCAN+rVV10": -0.74, "optB88-vdW": -0.78, "BEEF-vdW": -0.68}], "agreement": {"margin": 0.3, "all methods": {"on_each_member's_sign": {"agree": 4, "disagree": 0, "too_close_to_tell": 1}, "on_each_pair's_order": {"agree": 7, "disagree": 0, "too_close_to_tell": 3}}, "r²SCAN+rVV10 against rev-vdW-DF2": {"on_each_member's_sign": {"agree": 4, "disagree": 0, "too_close_to_tell": 1}, "on_each_pair's_order": {"agree": 7, "disagree": 0, "too_close_to_tell": 3}, "mean_difference": 0.052, "mean_absolute_difference_as_percent_of_the_mean_size": 7.4, "mean_absolute_difference_in_changes_between_members_as_percent_of_their_mean_size": 2.8}, "optB88-vdW against rev-vdW-DF2": {"on_each_member's_sign": {"agree": 4, "disagree": 0, "too_close_to_tell": 1}, "on_each_pair's_order": {"agree": 7, "disagree": 0, "too_close_to_tell": 3}, "mean_difference": 0.008, "mean_absolute_difference_as_percent_of_the_mean_size": 1.1, "mean_absolute_difference_in_changes_between_members_as_percent_of_their_mean_size": 0.8}, "BEEF-vdW against rev-vdW-DF2": {"on_each_member's_sign": {"agree": 4, "disagree": 0, "too_close_to_tell": 1}, "on_each_pair's_order": {"agree": 7, "disagree": 0, "too_close_to_tell": 3}, "mean_difference": 0.114, "mean_absolute_difference_as_percent_of_the_mean_size": 16.1, "mean_absolute_difference_in_changes_between_members_as_percent_of_their_mean_size": 1.6}}}]}